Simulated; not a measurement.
{"material": "R-3m Sr₂NI(10-14) on R-3m RbHoSe₂(10-14)", "family": "junctions of semiconductors and insulators", "design": {"substrate": "RbHoSe2", "film": "Sr2NI", "fit": 1}, "method": "One abrupt interface between two stoichiometric slabs in vacuum, at 0 K, with the film strained to the substrate. Indices are on the axes of each space group's standard setting. Each crystal was relaxed beforehand in r²SCAN+rVV10 in VASP. The learned potential PET-MAD ranked its faces and endings, and with D3 chose the arrangement, and but for magnetic metals and some other magnets set the film's thinning and inner displacements and each slab's far face, which DFT holds as they are. r²SCAN+rVV10 in our DFT code (PAW, 480 eV, dipole correction) relaxed up to 6 Å on each side of the interface, and the same atoms of each slab alone, for up to three pairs of endings. The values are those of the pair with the highest work of separation less the cost of its two cuts, which is the potential's less what the bare slabs gain in DFT. Band edges are those of the unstrained bulk crystals in HSE06, plus any spin–orbit shift from r²SCAN in VASP, lined up by the atoms' potentials in each slab's middle, and followed to the interface along any field there.", "check_against_measurements": {"summary": "The valence offsets were compared with published measurements on 103 pairs, whatever face was measured, and the conduction offsets on 40, many of them derived from measured gaps. They were 0.91 and 0.93 eV off (root mean square). Half of the valence offsets were within 0.38 eV, but 19 missed by over 1 eV, and the worst by 3.9 eV. Sorted afterwards, those with a face that is said to be made neutral by a partly filled plane, or with a warning of a field, did no better than predicting no change, and those with a gap of over 6 eV were about 1.2 eV off. The work and the dipole are unchecked. About a fifth of the library was added after this comparison: most of its magnets, ordered alloys and semimetals, every crystal of over 24 atoms, and those with Pr, Nd or a noble gas.", "properties": {"valence offset": {"bar": "missed, with a mean error in a change of 0.92 eV, against a bar of 0.35 and 1.76 for predicting no change", "least_change_taken_as_resolved": "0.95 eV"}, "conduction offset": {"bar": "missed, with a mean error in a change of 0.70 eV, against a bar of 0.35 and 1.42 for predicting no change", "least_change_taken_as_resolved": "0.95 eV"}}}, "known_limit": "Where our DFT code holds a lanthanide's 4f shell in the core, it uses pslibrary's PAW files with an added f projector. That projector was set by agreement with VASP, so a repeat in VASP isn't wholly independent. Our DFT code often warns that a k-mesh, which is shifted off Γ, lacks the crystal's symmetry. For 107 bulk crystals with that warning, the HSE06 gaps were within 0.1 eV of VASP's. Its effect on the slabs is untested.", "warnings": ["The 4f electrons of Ho are held in the core, as for a trivalent atom, by pslibrary's PAW files with an added f projector that was set by agreement with VASP.", "Nothing tests how far the two crystals would react in time, or whether this interface could be grown. Other faces, endings or oxygen contents can give very different values."], "substrate": {"formula": "RbHoSe2", "space_group": "R-3m", "lattice_lengths_A": [4.176, 4.176, 23.696], "face": "(10-14)", "cells_in_the_ending": 1, "outer_planes_before_relaxing": "RbHoSe, Se at 0.4 Å", "on_the_relaxed_bare_face": "each element's outermost atom lies at a depth of 0.0 Å for Rb, 0.0 Å for Se and 0.5 Å for Ho", "hse06_gap_eV": 2.56, "r2scan_rvv10_gap_without_spin_orbit_coupling_eV": 2.26, "spin_orbit_coupling_included": true, "bare_ionisation_energy_eV": 4.82, "bare_electron_affinity_eV": 2.25}, "film": {"formula": "Sr2NI", "space_group": "R-3m", "lattice_lengths_A": [4.003, 4.003, 23.135], "face": "(10-14)", "cells_in_the_ending": 1, "outer_planes_before_relaxing": "Sr, NI at 0.3 Å, Sr at 0.6 Å, Sr at 3.0 Å", "on_the_relaxed_bare_face": "each element's outermost atom lies at a depth of 0.0 Å for I, 0.2 Å for Sr and 0.6 Å for N", "note": "The lattice lengths are the unstrained crystal's, and the bare levels the strained film's.", "hse06_gap_eV": 2.8, "r2scan_rvv10_gap_without_spin_orbit_coupling_eV": 2.2, "spin_orbit_coupling_included": true, "bare_ionisation_energy_eV": 4.28, "bare_electron_affinity_eV": 1.48}, "fit": "1 cell of Sr₂NI(10-14) on 1 of RbHoSe₂(10-14), with [1-210] along [1-210], in 38.6 Å² and 52 atoms; the film is strained by +4.3% and +2.9% in the plane and −1.6% along its normal", "values": {"valence_offset_eV": -1.01, "conduction_offset_eV": -0.78, "work_of_separation_J_per_m2": 1.01, "shortest_distance_across_A": 2.34, "interface_dipole_eV": -1.55, "alignment": "staggered (type II), with the lower conduction edge in Sr₂NI and the higher valence edge in RbHoSe₂"}, "standard_errors": {}, "definitions": {"valence_offset_eV": "The film's valence edge less the substrate's.", "conduction_offset_eV": "The film's conduction edge less the substrate's.", "work_of_separation_J_per_m2": "The energy to part the interface into two relaxed slabs, with the film still strained.", "shortest_distance_across_A": "The shortest distance between an atom of the substrate and one of the film.", "interface_dipole_eV": "How far joining raises the film's levels against the substrate's, from where a common vacuum level puts them."}, "search": ["the learned potential PET-MAD, with D3's dispersion, relaxed 32 placings, and has a work of separation of 1.02 J/m² for this one", "RbHoSe₂ ends, before relaxing and in one cell of its face, in RbHoSe, Se at 0.4 Å", "Sr₂NI ends, before relaxing and in one cell of its face, in Sr, NI at 0.3 Å, Sr at 0.6 Å, Sr at 3.0 Å", "the potential has no spin, and was given Y in place of Ho"], "other_endings": [], "bonding": "shortest distance across 2.34 Å (N–Ho, the film's atom first); contacts within 1.17 times their covalent radii and 0.7 Å of both atoms' shortest: N–Ho 2.6 per nm² at 2.34 Å, Sr–Se 5.2 per nm² at 2.90–2.95 Å, I–Rb 2.6 per nm² at 3.37 Å", "structure": {"cell_A": [[4.176, 0.0, 0.0], [0.0, 9.254, 0.0], [0.0, 0.0, 50.4]], "symbols": "Se Rb Ho Se Se Rb Ho Se Se Rb Ho Se Se Rb Ho Se Se Rb Ho Se Se Rb Ho Se Sr N I Sr Sr N I Sr Sr N I Sr Sr N I Sr Sr N I Sr Sr N I Sr Sr N I Sr", "substrate_atoms": 24, "positions_from_the_learned_potential_A": [[0.0, 2.47, 6.91], [2.09, 8.98, 6.9], [2.09, 4.28, 7.4], [4.18, 6.29, 7.36], [2.09, 4.35, 10.16], [0.0, 1.65, 10.23], [4.17, 6.36, 10.25], [2.09, 8.29, 10.45], [4.18, 6.27, 13.16], [2.09, 3.6, 13.38], [2.09, 8.23, 13.38], [0.0, 0.93, 13.6], [2.09, 8.16, 16.24], [0.0, 5.49, 16.46], [0.0, 0.86, 16.46], [2.09, 2.81, 16.68], [0.0, 0.79, 19.31], [2.09, 7.31, 19.55], [2.09, 2.8, 19.58], [4.18, 4.68, 19.87], [2.08, 2.61, 22.53], [4.17, 9.18, 22.4], [4.17, 4.65, 23.08], [2.08, 6.57, 22.87], [2.07, 7.89, 43.36], [4.16, 6.39, 42.92], [4.16, 1.78, 43.5], [2.07, 4.54, 42.85], [4.16, 6.18, 40.49], [2.07, 4.4, 40.26], [2.07, 9.14, 40.3], [4.17, 2.67, 40.01], [2.08, 4.36, 37.66], [4.17, 2.6, 37.35], [4.17, 7.23, 37.35], [2.08, 0.84, 37.03], [4.16, 2.52, 34.74], [2.08, 0.77, 34.42], [2.08, 5.4, 34.43], [4.17, 8.26, 34.11], [2.08, 0.69, 31.81], [4.17, 8.19, 31.5], [4.17, 3.56, 31.5], [2.08, 6.43, 31.18], [4.16, 8.1, 28.9], [2.08, 6.29, 28.56], [2.08, 1.76, 28.61], [0.0, 4.63, 28.26], [2.08, 6.31, 25.83], [4.16, 4.42, 25.41], [4.17, 9.1, 25.77], [2.11, 2.72, 25.45]], "relaxed_positions_A": [[0.0, 2.47, 6.91], [2.09, 8.98, 6.9], [2.09, 4.28, 7.4], [4.18, 6.29, 7.36], [2.09, 4.35, 10.16], [0.0, 1.65, 10.23], [4.17, 6.36, 10.25], [2.09, 8.29, 10.45], [4.18, 6.27, 13.16], [2.09, 3.6, 13.38], [2.09, 8.23, 13.38], [0.0, 0.93, 13.6], [2.09, 8.16, 16.24], [0.0, 5.49, 16.46], [0.0, 0.86, 16.46], [2.09, 2.81, 16.68], [-0.0, 0.8, 19.29], [2.09, 7.29, 19.52], [2.09, 2.78, 19.55], [4.18, 4.65, 19.89], [2.09, 2.61, 22.51], [4.17, 9.16, 22.36], [4.17, 4.64, 23.04], [2.09, 6.54, 22.84], [2.07, 7.86, 43.32], [4.16, 6.36, 42.88], [4.16, 1.74, 43.46], [2.08, 4.51, 42.81], [4.16, 6.15, 40.44], [2.08, 4.36, 40.22], [2.08, 9.1, 40.26], [4.17, 2.64, 39.97], [2.08, 4.32, 37.62], [4.17, 2.57, 37.31], [4.17, 7.2, 37.31], [2.08, 0.81, 36.99], [4.17, 2.49, 34.7], [2.08, 0.73, 34.38], [2.08, 5.36, 34.39], [4.17, 8.23, 34.07], [2.08, 0.65, 31.77], [4.17, 8.15, 31.46], [4.17, 3.53, 31.46], [2.08, 6.4, 31.14], [4.17, 8.08, 28.86], [2.08, 6.27, 28.53], [2.08, 1.75, 28.57], [-0.0, 4.63, 28.2], [2.08, 6.3, 25.79], [4.17, 4.43, 25.37], [4.17, 9.08, 25.73], [2.09, 2.73, 25.41]], "largest_force_eV_per_A": 0.036}, "run_times": ["structure search with the learned potential PET-MAD and D3 (52 atoms): 90 s on 16 vCPUs (AMD EPYC).", "r²SCAN+rVV10 potentials and edges of a bulk crystal in our DFT code, 2 runs (4 atoms): 5 to 6 s each on 16 vCPUs (AMD EPYC).", "HSE06 band edges of a bulk crystal in our DFT code (4 atoms): 20 s on 16 vCPUs (AMD EPYC).", "HSE06 band edges of a bulk crystal in our DFT code (4 atoms): 7 s on 16 vCPUs (AMD EPYC).", "r²SCAN+rVV10 relaxation of a slab in our DFT code, 3 runs (24 to 52 atoms): 36 to 149 s each on 16 vCPUs (AMD EPYC, Intel Xeon).", "r²SCAN+rVV10 single point of a slab in our DFT code, 3 runs (24 to 52 atoms): 16 to 67 s each on 16 vCPUs (AMD EPYC, Intel Xeon)."]}